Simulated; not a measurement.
{"formula": "CuSiAsS", "space_group": "R3m", "property": "quasiparticle band gap", "method": {"name": "G₀W₀ from r²SCAN with the DFT code's correction for the incomplete basis, without phonons or spin–orbit coupling, but for the values that name the coupling", "program": "The DFT code, with the basis correction from", "known_error": "In our tests on 40 compounds of Cu, G₀W₀ from r²SCAN with the basis correction and the self-energy's diagonal alone missed 26 measured band gaps by 0.3 eV on average (by 14% in the median) and by 0.8 at worst, and was too wide in 6 and too narrow in 20. It lay from 0.19 eV below to 0.78 eV above the 14 measured optical gaps, which excitons can lower, and differed from them by 7% in the median. Spin–orbit coupling was included in those tests."}, "notes": ["For the gap with spin–orbit coupling, each band edge is moved as the coupling moves it in r²SCAN.", "Coordinates of k are in the reciprocal axes of the conventional cell."], "values": {"band_gap_eV": 1.12, "gap_type": "indirect", "valence_top_at": "Γ", "conduction_bottom_at": "zone-boundary point k = (0, 0.5, 1)", "least_direct_gap_eV": 1.37, "least_direct_gap_at": "Γ", "numerical_error_eV": 0.25, "quasiparticle_weight_at_valence_top": 0.72, "quasiparticle_weight_at_conduction_bottom": 0.77, "gap_between_the_same_states_in_r²SCAN_eV": 0.39, "gap_between_the_same_states_with_bare_exchange_eV": null, "band_gap_with_spin_orbit_eV": 1.11, "least_direct_gap_with_spin_orbit_eV": 1.37}, "structure": {"cell": {"a": 3.774, "c": 18.503}, "sites": [["Cu", "3a", 0, 0, 0], ["Si", "3a", 0, 0, 0.4824], ["As", "3a", 0, 0, 0.8708], ["S", "3a", 0, 0, 0.3686]], "relaxed_in": "r²SCAN", "starting_structure": "a guess, made by putting other elements into another crystal's structure, and relaxing or resizing it with learned potentials"}, "ground_state": {"method": "r²SCAN", "program": "dft", "energy_above_hull_meV_per_atom": 0, "band_gap_eV": 0.39, "magnetic_order": "none"}, "notes_on_the_results": {"notes": ["On 196 k-points, with the screening and the empty bands cut off at 100 eV, G₀W₀'s gap is an unconverged 0.60 eV between the final edge states. Extrapolating the mesh, from 128 and 196 points, changes that by +0.04 eV. The DFT code's own correction for the incomplete basis, taken from two further runs on that finer mesh, one without it and one with it and with the program's own choice of bands and screening cutoff, changes it by +0.48 eV. An edge lies between the mesh's points, where the correction is interpolated. The numerical error is about ±0.25 eV, mostly from the basis. The basis's share of that error isn't measured for this crystal, but is taken as 40% of the correction, and at least 0.25 eV.", "An edge lies at a k-point that only the coarser mesh has, so the gap with bare exchange isn't given.", "The compact d levels of Cu converge very slowly with the basis in GW, so where they form a band edge, the gap rests on the DFT code's correction for that basis, and may be off by a few tenths of an eV.", "Spin–orbit coupling changes r²SCAN's gap by under 0.02 eV.", "As is usual, this G₀W₀ takes only the self-energy's diagonal, and linearises the quasiparticle equation. The weights Z are from the runs without the basis correction.", "The DFT code gives the quasiparticle levels and their correction for the basis, and our own scripts extrapolate them in k-points and interpolate them onto a denser mesh of k-points."]}, "run_times": {"this_property": ["G₀W₀@r²SCAN quasiparticle energies with their ground state, 2 runs (4 atoms, 195 bands, 100 eV screening cutoff): 23 s (128 k-points) and 42 s (196 k-points) on 4 vCPUs (AMD EPYC).", "r²SCAN single point with band energies (4 atoms, 256 k-points, bands at 42 k-points): 7 s on 4 vCPUs (AMD EPYC).", "G₀W₀@r²SCAN quasiparticle energies without the basis correction, with their ground state (4 atoms, 196 k-points, 195 bands, 100 eV screening cutoff): 35 s on 4 vCPUs (Intel Xeon).", "G₀W₀@r²SCAN quasiparticle energies with the basis correction, with their ground state (4 atoms, 196 k-points, 133 bands, 100 eV screening cutoff): 36 s on 4 vCPUs (Intel Xeon).", "r²SCAN+SOC single point with band energies (4 atoms, 196 k-points, with a search for the band edges over many further k-points): 13 s on 4 vCPUs (AMD EPYC).", "Together these used 10 vCPU-minutes."]}}